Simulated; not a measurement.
{"series": "Adsorption of the fluorocarbons on amorphous Al₂O₃ with 7.2 OH per nm²", "what_changes": "the carbon frame", "about": "These values are gathered from the members' own records, and the series may have further members that aren't given here. A pair of members is compared in the methods that have both. The methods disagree on it if two put it in opposite orders, each by more than any stated margin, and it's otherwise too close to tell if one is within that margin. Signs are counted likewise. A percentage is null where the mean size is within the margin. Agreement between methods doesn't show that they're right.", "quantities": [{"quantity": "adsorption energy, in eV", "methods_and_checks": ["Plane-wave PAW DFT, with one adsorbate in a periodic slab's cell. A learned potential proposed the poses, r²SCAN+rVV10 relaxed the best, and the other functionals took its lowest structure, which they relaxed again on metals and left as it was elsewhere, so another form may be lower in them. Each value is for the lowest structure found in which the adsorbate stays whole, counted from the clean slab and the free adsorbate, and is negative for binding. A member that reacted in every start, or in effect in its lowest structure, is missing. Reactions weren't searched for and no barrier was calculated, so a member with no remark on a lower product may be only metastable too. Members can also differ in their cell, as each one's coverage shows, and unlike surfaces in their slab's thickness and in how fully they're ended."], "members": [{"member": "CF4", "note": "0.9 per nm²; no bond to the surface, with 1 O–H bond of the slab opened, reaching below the outermost atoms; counted from a metastable form of the clean slab; its class is unchecked against measurements", "r²SCAN+rVV10": -0.41, "rev-vdW-DF2": -0.26, "RPBE-D3": -0.2, "HSE06-D3": -0.29, "ωB97M-V": -0.39}, {"member": "C4F6", "note": "0.9 per nm²; hydrogen-bonded, reaching below the outermost atoms; counted from a metastable form of the clean slab; its class is unchecked against measurements", "r²SCAN+rVV10": -0.88, "rev-vdW-DF2": -0.68, "RPBE-D3": -0.57, "HSE06-D3": -0.74, "ωB97M-V": -0.91}, {"member": "C4F8", "note": "0.9 per nm²; hydrogen-bonded, with 1 O–H bond of the slab opened, reaching below the outermost atoms; counted from a metastable form of the clean slab; its class is unchecked against measurements", "r²SCAN+rVV10": -0.76, "rev-vdW-DF2": -0.54, "RPBE-D3": -0.44, "HSE06-D3": -0.59, "ωB97M-V": -0.76}], "agreement": {"margin": 0.05, "all methods": {"on_each_member's_sign": {"agree": 3, "disagree": 0}, "on_each_pair's_order": {"agree": 3, "disagree": 0}}, "rev-vdW-DF2 against r²SCAN+rVV10": {"on_each_member's_sign": {"agree": 3, "disagree": 0}, "on_each_pair's_order": {"agree": 3, "disagree": 0}, "mean_difference": 0.19, "mean_absolute_difference_as_percent_of_the_mean_size": 27.8, "mean_absolute_difference_in_changes_between_members_as_percent_of_their_mean_size": 14.9}, "RPBE-D3 against r²SCAN+rVV10": {"on_each_member's_sign": {"agree": 3, "disagree": 0}, "on_each_pair's_order": {"agree": 3, "disagree": 0}, "mean_difference": 0.28, "mean_absolute_difference_as_percent_of_the_mean_size": 41.0, "mean_absolute_difference_in_changes_between_members_as_percent_of_their_mean_size": 23.4}, "HSE06-D3 against r²SCAN+rVV10": {"on_each_member's_sign": {"agree": 3, "disagree": 0}, "on_each_pair's_order": {"agree": 3, "disagree": 0}, "mean_difference": 0.143, "mean_absolute_difference_as_percent_of_the_mean_size": 21.0, "mean_absolute_difference_in_changes_between_members_as_percent_of_their_mean_size": 10.6}, "ωB97M-V against r²SCAN+rVV10": {"on_each_member's_sign": {"agree": 3, "disagree": 0}, "on_each_pair's_order": {"agree": 3, "disagree": 0}, "mean_difference": -0.00333, "mean_absolute_difference_as_percent_of_the_mean_size": 2.4, "mean_absolute_difference_in_changes_between_members_as_percent_of_their_mean_size": 10.6}}}]}